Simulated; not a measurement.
{"property": "nucleation of a metal on a surface: a small cluster, flat against heaped", "metal": "Au", "atoms": 3, "substrate": "a free monolayer of MoS₂, with one top S in 16 missing", "series": ["Au clusters on a free monolayer of MoS₂, with one top S in 16 missing, by the number of atoms", "Clusters of 3 atoms on a free monolayer of MoS₂, with one top S in 16 missing, by the metal", "Clusters of 3 Au atoms, by the substrate"], "slab": "The sheet has the bulk crystal's lattice, and one atom is held so that it can't drift. Its cell has 47 atoms.", "method": "Plane-wave PAW DFT, with a dipole correction, a 2×2 k-mesh and 0.03 eV of Gaussian smearing, from which the energies are extrapolated to none. r²SCAN+rVV10 (cutoff 450 eV) chose the structures. PBEsol (420 eV) and rev-vdW-DF2 (420 eV) relaxed those again wherever they give a value, with no wider search. All are on r²SCAN+rVV10's lattice. In the DFT code each final energy had a search for lower electronic states with collinear spins, which doesn't try every magnetic order. There is no spin–orbit, zero-point or thermal term, and no vibrations were calculated. The free atom is in each method's lowest state, which needn't be the real atom's.", "search": "The learned potentials PET-MAD-S v1.6.0 and PET-OMat-S v1.0.0 (with D3) and a third one relaxed 422 random, grown and altered starts, and any that split or came within 4.3 Å of its periodic image was dropped. r²SCAN+rVV10 at 450 eV on a 1×1 k-mesh shifted off Γ began to relax 6 of their low structures, and went on with 2, of which 2 had the full settings. A potential also chose some of the relaxations' steps, but every structure here ends on DFT's own forces (at most 0.06 eV/Å, or 0.08 in the other relaxed methods).", "definitions": "A cluster is heaped if an atom sits on top of others, or stands over 1.2 Å above one and clearly further from the slab, so an upright one counts. Any other is called flat, and can be tilted, puckered or even three-dimensional. Either may be a saddle. One under which a bond of the slab has parted counts apart, as reacted. Reactions, alloying and defects weren't searched for. But for their difference, the energies are of the lower of flat and heaped, and a positive binding is a gain.", "known_errors": "This method missed our own marks against measurements. In r²SCAN+rVV10, dimers' binding on metals had a median error of 47% (0.09 eV; always guessing the measured median gives 34%), too strong in 6 of 14, with the right sign in 10 of 11 changes over 0.1 eV. Lone atoms' binding, nearly all on metals, had a median error of 26% (0.53 eV; always guessing the measured median gives 15%), too strong in 21 of 26, with the right sign in 48 of 62 changes over 0.1 eV. Whether the flat cluster of six is the lower gave the observed wetting in 50 of 59 pairs, and wrongly said 'wets' in 9 and 'does not wet' in 0, while guessing that metals alone are wetted gets 50. No nitride, silica or passivated face was among these. A search of twice the effort from another seed, on 25 random pairs of this sort, ended over 0.1 eV lower for 8 of 129 structures and as much higher for 1 (by at most 1.2 eV, or 11% of that one's binding against free atoms). It found 6 forms that the first hadn't, and missed 3. With a denser mesh (and a metal one layer thicker) or a wider sheet, the binding per atom of 12 clusters of four against free atoms moved by at most 0.09 eV (2%). Heaped less flat moved by at most 0.11 eV (10% of its mean size), but for one case whose new search missed the lowest heap, by 2.0 eV.", "doubts": ["The lone adatom sits in the cell's one vacancy, so a binding against lone adatoms or smaller clusters sets one cluster on one vacancy against parts that each have their own. It's far weaker than the binding of an atom that arrives over the perfect sheet, and a negative value doesn't mean that the atoms repel."], "note": "Its flat form's atoms differ in height by 1.8 Å, so that form isn't a level layer.", "energies_eV": {"heaped less flat, for the whole cluster (positive if flat is lower)": {"r²SCAN+rVV10": -0.26, "PBEsol": -0.2, "rev-vdW-DF2": -0.27}, "binding per atom, against lone adatoms": {"r²SCAN+rVV10": -0.46, "PBEsol": -0.45, "rev-vdW-DF2": -0.38}, "binding of the last atom, against a lone adatom": {"r²SCAN+rVV10": -0.54, "PBEsol": -0.59, "rev-vdW-DF2": -0.63}, "energy per atom over the bulk metal": {"r²SCAN+rVV10": 1.03, "PBEsol": 0.96, "rev-vdW-DF2": 0.86}, "binding per atom, against free atoms": {"r²SCAN+rVV10": 2.79, "PBEsol": 2.78, "rev-vdW-DF2": 2.51}}, "agreement_on_the_sign": {"heaped less flat, for the whole cluster (positive if flat is lower)": "all 3 methods agree", "binding per atom, against lone adatoms": "all 3 methods agree"}, "structures_in_r²SCAN+rVV10": {"surface_cell_ang": [[12.69, 0.0], [-6.35, 10.99]], "flat": {"shape": "planar", "raised_atoms": 0, "distances_between_neighbours_ang": [2.59, 2.65, 2.68], "each_atom's_nearest_in_the_slab_ang": ["S 2.57", "S 2.65", "Mo 2.68, Mo 2.70, Mo 2.85"], "heights_over_the_clean_slab's_highest_atom_but_H_ang": [2.19, 2.21, 0.42], "largest_move_of_a_slab_atom_but_H_ang": 0.14, "bader_charge_e": -0.15, "atoms'_Hirshfeld_moments_muB": [0.0, 0.0, 0.1], "moment_of_the_cell_muB": 1.0, "highest_filled_and_lowest_empty_level_on_the_mesh_from_the_vacuum_eV": [-4.84, -4.5], "binding_within_the_cluster_lifted_off_and_frozen_eV": 3.97, "binding_of_that_frozen_cluster_to_the_slab_eV": 4.15, "distance_to_its_periodic_image_ang": 10.5, "atoms_from_its_middle_ang": ["Au 1.38 -0.25 0.58", "Au -0.84 1.09 0.61", "Au -0.54 -0.84 -1.19"], "nearest_slab_atoms_ang": ["S 2.66 -0.71 -1.60", "S -2.03 1.97 -1.59", "Mo -0.51 -2.60 -3.21", "Mo -2.09 0.14 -3.17", "Mo 1.15 0.22 -3.23", "S -2.07 -3.47 -1.63", "S 1.07 -3.46 -1.62", "S -3.64 -0.76 -1.60", "S 1.14 2.03 -1.66"]}, "heaped": {"shape": "planar", "raised_atoms": 1, "distances_between_neighbours_ang": [2.54, 2.71, 2.72], "each_atom's_nearest_in_the_slab_ang": ["S 4.42", "Mo 2.70, Mo 2.79, Mo 2.85, S 3.09", "S 2.31"], "heights_over_the_clean_slab's_highest_atom_but_H_ang": [3.19, 0.48, 2.0], "largest_move_of_a_slab_atom_but_H_ang": 0.11, "bader_charge_e": -0.19, "atoms'_Hirshfeld_moments_muB": [0.0, 0.1, 0.0], "moment_of_the_cell_muB": 1.0, "highest_filled_and_lowest_empty_level_on_the_mesh_from_the_vacuum_eV": [-4.67, -4.35], "binding_within_the_cluster_lifted_off_and_frozen_eV": 3.97, "binding_of_that_frozen_cluster_to_the_slab_eV": 4.4, "distance_to_its_periodic_image_ang": 10.5, "atoms_from_its_middle_ang": ["Au -0.34 0.67 1.30", "Au -0.41 0.62 -1.41", "Au 0.75 -1.30 0.11"], "nearest_slab_atoms_ang": ["S 1.22 -2.20 -1.96", "Mo -1.93 1.47 -3.48", "Mo 1.23 1.50 -3.50", "Mo -0.40 -1.31 -3.51", "S -1.91 3.27 -1.92", "S -3.49 0.54 -1.92", "S 1.22 3.29 -1.91", "S 2.79 0.56 -1.93", "S -1.95 -2.19 -1.91"]}}, "lone_adatom": {"binding_against_the_free_atom_eV": {"r²SCAN+rVV10": 3.25, "PBEsol": 3.22, "rev-vdW-DF2": 2.89}, "in_r²SCAN+rVV10": {"each_atom's_nearest_in_the_slab_ang": ["Mo 2.70, Mo 2.74, Mo 2.74"], "heights_over_the_clean_slab's_highest_atom_but_H_ang": [0.39], "largest_move_of_a_slab_atom_but_H_ang": 0.15, "bader_charge_e": -0.21, "atoms'_Hirshfeld_moments_muB": [0.1], "moment_of_the_cell_muB": 1.0, "highest_filled_and_lowest_empty_level_on_the_mesh_from_the_vacuum_eV": [-4.86, -4.58]}}, "free_atom's_unpaired_electrons": {"r²SCAN+rVV10": 1.0, "PBEsol": 1.0, "rev-vdW-DF2": 1.0, "HSE06+D3(BJ)": 1.0}, "bulk_metal_cohesive_energy_eV": {"r²SCAN+rVV10": 3.82, "PBEsol": 3.73, "rev-vdW-DF2": 3.37}, "clean_slab_in_r²SCAN+rVV10": {"band_edges_from_the_vacuum_on_a_3x3_mesh_through_Gamma_eV": [-6.02, -4.85]}, "other_runs": "Those of the lone adatom, the clean slab and the other references are in this pair's record of two atoms, and each smaller cluster's in its own.", "run_times": ["relaxations with a learned potential, and not DFT, 3 runs (50 atoms): 1 to 13 s each on one shared H100.", "search for a cluster's structures on the learned potential PET-MAD-S v1.6.0 (50 atoms): 216 s on 8 vCPUs (Intel Xeon).", "search for a cluster's structures on the learned potential PET-OMat-S v1.0.0 (50 atoms): 128 s on 8 vCPUs (Intel Xeon).", "r²SCAN+rVV10 points of a first look at a cluster, in the DFT code, 3 runs (50 atoms): 49 to 104 s each on 8 vCPUs (AMD EPYC, Intel Xeon).", "r²SCAN+rVV10 points of a first look at a cluster (first steps chosen on PET-OMat-S v1.0.0, corrected to them), in the DFT code (50 atoms): 125 s on 8 vCPUs (Intel Xeon).", "r²SCAN+rVV10 points of a first look at a cluster (first steps chosen on PET-MAD-S v1.6.0, corrected to them), in the DFT code, 2 runs (50 atoms): 195 to 359 s each on 8 vCPUs (Intel Xeon).", "r²SCAN+rVV10 points that relax a cluster, in the DFT code (50 atoms): 73 s on 8 vCPUs (AMD EPYC).", "r²SCAN+rVV10 points that relax a cluster (first steps chosen on PET-MAD-S v1.6.0, corrected to them), in the DFT code (50 atoms): 80 s on 8 vCPUs (Intel Xeon).", "r²SCAN+rVV10 points that relax a cluster, with the search for lower states, in the DFT code (50 atoms): 353 s on 16 vCPUs (AMD EPYC 9755).", "r²SCAN+rVV10 points that relax a cluster, with the search for lower states (first steps chosen on PET-MAD-S v1.6.0, corrected to them), in the DFT code (50 atoms): 344 s on 16 vCPUs (AMD EPYC 9755).", "PBEsol points that relax a cluster, with the search for lower states, in the DFT code (50 atoms): 360 s on 16 vCPUs (AMD EPYC).", "rev-vdW-DF2 points that relax a cluster, with the search for lower states, in the DFT code (50 atoms): 318 s on 16 vCPUs (Intel Xeon).", "r²SCAN+rVV10 single points of a cluster lifted off its slab, with the search for lower states, in the DFT code, 2 runs (3 atoms): 49 to 53 s each on 8 vCPUs (AMD EPYC, AMD EPYC 9755).", "PBEsol points that relax a cluster, with the search for lower states (first steps chosen on PET-MAD-S v1.6.0, corrected to them), in the DFT code (50 atoms): 155 s on 16 vCPUs (Intel Xeon).", "rev-vdW-DF2 points that relax a cluster, with the search for lower states (first steps chosen on PET-MAD-S v1.6.0, corrected to them), in the DFT code (50 atoms): 117 s on 16 vCPUs (AMD EPYC)."]}